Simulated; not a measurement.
{"material": "amorphous Si₄₈Sr₄₇Ti₅ oxynitride with 39% N", "family": "silicate, aluminate and oxynitride glasses", "design": {"Al": 0, "Mg": 0, "Sr": 47, "La": 0, "Y": 0, "Sc": 0, "Ta": 0, "Ti": 5, "nitrogen": 39}, "nominal_atomic_percent": {"Si": 21.05, "Sr": 20.61, "Ti": 2.19, "O": 34.25, "N": 21.9}, "method": "One small cell of this glass, which a learned potential quenched from the melt. r²SCAN in the DFT code relaxed the atoms without spin, in a cell whose volume the potential had set, and HSE06 was run on the result. A gap lies between a cell's highest filled and lowest empty levels at Γ, so tail and defect states count. The formation energy is from the elements' crystals and O₂ and N₂ molecules, with no correction. The quench is many orders of magnitude faster than any real melt's, and the glass has no hydrogen or pores, so a deposited film may be denser or lighter. This composition may crystallise, unmix or lose nitrogen when it is really melted.", "check_against_measurements": "None of these values has been checked against measurements.", "atoms_in_the_cell": {"N": 18, "O": 28, "Si": 17, "Sr": 17, "Ti": 2}, "shows_crystalline_order": false, "formation_energy_ev_per_atom": -2.38, "r2scan_gap_ev": 2.94, "hse06_gap_ev": 3.944, "relaxation": {"converged": true, "steps": 6, "energy_change_ev": -0.215, "largest_force_left_ev_per_angstrom": 0.047}, "structure_from_the_learned_potential": {"cubic_cell_side_angstrom": 10.707, "positions_angstrom": {"N": [[6.67, 7.326, 1.902], [2.878, 5.728, 8.887], [10.064, 6.929, 5.87], [8.611, 9.354, 5.009], [3.23, 7.805, 3.2], [6.162, 1.789, 0.792], [7.917, 6.719, 4.35], [9.864, 3.658, 5.371], [9.146, 1.192, 4.056], [0.033, 10.677, 6.347], [0.767, 5.392, 10.661], [5.209, 9.853, 1.999], [8.213, 1.313, 6.424], [5.723, 8.51, 4.284], [4.161, 6.01, 1.273], [7.351, 3.6, 4.566], [0.504, 7.427, 8.749], [3.732, 1.53, 2.124]], "O": [[5.636, 8.033, 10.552], [3.612, 10.315, 4.122], [7.667, 9.673, 0.807], [0.134, 10.135, 9.075], [2.599, 2.025, 4.563], [9.88, 4.535, 1.979], [4.527, 0.383, 10.286], [1.364, 0.366, 2.768], [9.192, 3.826, 10.293], [2.017, 8.946, 10.526], [3.717, 4.437, 6.565], [10.207, 8.586, 0.347], [10.38, 7.999, 3.419], [5.505, 1.605, 6.251], [0.788, 2.79, 0.761], [8.409, 7.576, 8.536], [6.5, 10.114, 7.483], [1.138, 1.654, 8.351], [4.548, 2.85, 9.328], [5.31, 5.886, 3.724], [0.308, 5.085, 7.915], [6.554, 5.398, 0.009], [2.411, 10.202, 7.549], [5.11, 6.532, 7.648], [6.744, 1.621, 8.743], [8.221, 5.207, 7.155], [2.774, 6.947, 6.432], [2.759, 5.086, 3.42]], "Si": [[8.587, 2.482, 5.038], [0.569, 8.704, 9.831], [5.629, 6.53, 0.716], [3.827, 6.225, 2.926], [9.275, 7.821, 4.622], [6.681, 0.984, 7.168], [9.311, 0.127, 5.505], [6.347, 8.862, 1.165], [5.548, 1.729, 9.925], [6.442, 7.135, 3.601], [4.923, 0.715, 1.287], [3.621, 5.894, 7.359], [4.373, 9.013, 3.379], [1.223, 5.878, 9.092], [2.796, 0.895, 3.386], [10.525, 4.097, 0.517], [0.918, 0.144, 7.738]], "Sr": [[6.23, 4.569, 8.459], [3.076, 4.094, 0.243], [3.785, 8.542, 8.865], [9.803, 2.998, 8.01], [8.31, 9.899, 9.236], [6.539, 0.179, 4.221], [6.779, 7.917, 6.572], [1.92, 0.74, 0.151], [3.271, 2.031, 7.164], [9.698, 10.053, 2.365], [4.685, 3.572, 4.478], [1.332, 5.198, 5.517], [7.555, 3.649, 1.692], [8.808, 6.571, 0.178], [1.703, 8.849, 5.371], [1.292, 7.229, 1.715], [0.46, 2.743, 3.301]], "Ti": [[8.47, 5.01, 5.31], [9.723, 6.604, 7.635]]}}, "structure_relaxed_by_dft": {"cubic_cell_side_angstrom": 10.707, "positions_angstrom": {"N": [[6.642, 7.32, 1.92], [2.885, 5.718, 8.909], [10.116, 7.056, 5.886], [8.639, 9.401, 4.899], [3.243, 7.785, 3.203], [6.197, 1.777, 0.795], [7.922, 6.71, 4.381], [9.838, 3.699, 5.364], [9.186, 1.231, 4.028], [0.039, 10.683, 6.347], [0.739, 5.388, 10.677], [5.228, 9.85, 2.005], [8.211, 1.326, 6.369], [5.734, 8.513, 4.314], [4.189, 5.933, 1.308], [7.312, 3.566, 4.577], [0.53, 7.444, 8.78], [3.713, 1.5, 2.107]], "O": [[5.59, 8.007, 10.564], [3.641, 10.298, 4.132], [7.658, 9.62, 0.747], [0.134, 10.168, 9.101], [2.617, 1.986, 4.565], [9.863, 4.471, 1.985], [4.532, 0.395, 10.286], [1.371, 0.335, 2.792], [9.192, 3.806, 10.284], [2.02, 8.957, 10.547], [3.652, 4.436, 6.561], [10.22, 8.613, 0.362], [10.342, 7.927, 3.36], [5.503, 1.642, 6.301], [0.781, 2.765, 0.765], [8.455, 7.631, 8.498], [6.561, 10.124, 7.418], [1.126, 1.684, 8.335], [4.587, 2.848, 9.319], [5.304, 5.893, 3.769], [0.307, 5.123, 7.915], [6.568, 5.43, 10.666], [2.39, 10.204, 7.587], [5.088, 6.504, 7.605], [6.773, 1.6, 8.756], [8.207, 5.238, 7.142], [2.732, 6.958, 6.473], [2.744, 5.082, 3.434]], "Si": [[8.6, 2.499, 5.017], [0.574, 8.731, 9.845], [5.622, 6.506, 0.718], [3.83, 6.2, 2.951], [9.267, 7.831, 4.6], [6.701, 1.005, 7.168], [9.339, 0.143, 5.473], [6.333, 8.843, 1.144], [5.565, 1.716, 9.932], [6.449, 7.133, 3.634], [4.939, 0.711, 1.288], [3.58, 5.888, 7.359], [4.383, 8.989, 3.393], [1.224, 5.889, 9.115], [2.808, 0.859, 3.396], [10.516, 4.072, 0.526], [0.908, 0.169, 7.745]], "Sr": [[6.206, 4.56, 8.421], [3.06, 4.088, 0.227], [3.72, 8.492, 8.882], [9.812, 3.056, 7.988], [8.327, 9.929, 9.206], [6.536, 0.141, 4.296], [6.779, 7.883, 6.606], [1.94, 0.724, 0.188], [3.253, 2.022, 7.155], [9.694, 10.038, 2.375], [4.657, 3.571, 4.495], [1.29, 5.253, 5.49], [7.556, 3.686, 1.654], [8.832, 6.618, 0.135], [1.713, 8.846, 5.429], [1.308, 7.232, 1.713], [0.477, 2.718, 3.296]], "Ti": [[8.403, 4.965, 5.298], [9.756, 6.657, 7.618]]}}, "run_times": ["a learned potential's quench at 7 K/ps in LAMMPS, 4 melts to a run, 4 runs (401 to 402 atoms): 2,554 to 3,685 s each on 4 vCPUs (AMD EPYC).", "a learned potential's quench of 6 small cells in LAMMPS (82 atoms): 161 s on 4 vCPUs (AMD EPYC).", "r²SCAN relaxation, 6 runs (82 atoms): 32 to 178 s each on 16 vCPUs (Intel Xeon).", "r²SCAN single point, 6 runs (82 atoms): 9 to 24 s each on 16 vCPUs (Intel Xeon).", "HSE06 single point, 6 runs (82 atoms): 24 to 58 s each on 16 vCPUs (Intel Xeon)."]}